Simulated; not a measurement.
{"subject": "Diffusion of N as an interstitial along the Σ5 (310)[001] symmetric tilt boundary of Al3Sc (L12)", "series": ["Interstitials diffusing along the Σ5 (310)[001] symmetric tilt boundary of Al3Sc (L12), in which the moving element changes", "Diffusion of N as an interstitial along grain boundaries of Al3Sc (L12), in which the boundary changes"], "method": "Plane-wave PAW r²SCAN, at a cutoff of 510 eV, with no spin–orbit coupling, zero-point energy, tunnelling or entropy. The periodic cell has 176 sites and one defect, 8.2 Å from its images. Its size is fixed, as are the atoms at its second boundary, 14.6 Å away. The perfect crystal's cell has 108 sites, and meshes that are about as dense. A learned potential proposed the defect's forms and the hops between them, some of several atoms at once, within about 4.5 Å of the boundary. An optimiser of ours then relaxed on r²SCAN's forces the forms that might be lowest, and the forms and saddles of the lowest routes, aiming at 0.03 eV/Å, on 4 k-points and with a Gaussian smearing of 0.25 eV. Those runs had no spin. Hops in which atoms pass from site to site in a ring round the cell, or that take an antisite about half its width from the rest of the defect, were left out. Each relaxed hop was traced from end to end, in steps that move no atom by more than about 1 Å, so a short one may have no points but its ends and its top. No frequencies were calculated. Each energy is a single point on 19 k-points, with a search for lower electronic states, extrapolated from a smearing of 0.15 eV. There the program solves a few k-points and interpolates to the rest, and the search's trials take a coarser mesh. The other methods are such single points on r²SCAN's deciding structures, on 19 k-points, scaled to their own volume of Al3Sc: PBEsol (480 eV, lengths × 0.9961) and RPBE (480 eV, lengths × 1.0128). Lengths, charges and moments are r²SCAN's. A route is a chain of hops that carries N on without end, at least partly along the named direction, and its migration barrier is its highest point over that defect's lowest form. Each migration barrier counts from the lowest state in its own cell, so where the boundary binds the mover it can have a higher one than the crystal and still carry more.", "known_errors": "In random cases without a gap, a second search, twice as hard and on another potential, changed the easiest direction's value by 0.03 eV on average (2% of the mean value), and by over 0.1 eV in 4 of 32, and the other direction's by 0.02 eV on average (1% of the mean value), and by over 0.1 eV in 3 of 32. In tests, mostly of metals' grain boundaries, a new search in a cell of about twice the area changed the easiest direction's value by 0.15 eV on average (8% of the mean value), and by over 0.1 eV in 7 of 12, and the other direction's by 0.13 eV on average (6% of the mean value), and by over 0.1 eV in 3 of 11. One ordered boundary or interface at 0 K isn't a real one, which is more disordered and has many routes.", "lab_check": "Too few measurements could be compared to pass or fail our migration barriers in conducting compounds. The mean error of r²SCAN was 1.56 eV for 3 loosely measured activation energies of guests in films of TiN (205% of their size, with all of ours too high). Such measurements disagree widely, and a film may have open gaps between its grains.", "clean_boundary": {"method": "r²SCAN", "crystal": "L12", "sigma": 5, "disorientation_deg": 36.87, "energy_J_m2": 0.948, "excess_volume_A": 0.36, "work_of_separation_J_m2": 2.34, "roomiest_hole_radius_A": 2.33, "roomiest_hole_radius_in_the_bulk_A": 2.04, "repeat_in_coincidence_cells": 1, "found_by": "A search of 14,203 trials on interatomic potentials, ranked by the learned PET-MAD, varied the grains' slide, the boundary's number of atoms and its repeat, at the crystal's composition. r²SCAN relaxed the lowest candidates, and this is the lowest of those that ended soundly, or the simplest that ties with it."}, "in_the_perfect_crystal": [{"defect": "N as an interstitial", "searched": {"PET-MAD": {"starts": 25, "forms": 2, "paths": 14}, "r²SCAN": {"forms": 2, "paths": 2}}, "forms": [{"form": "A", "N": {"neighbours_A": {"Al": [2.02, 2.02, 2.02, 2.02], "Sc": [2.16, 2.16]}, "next_atom_beyond_those_A": 3.56, "Voronoi_volume_A3": 8.8, "Bader_charge_e": -2.69}, "over_the_lowest_form_eV": {"r²SCAN": 0.0}}, {"form": "B", "N": {"neighbours_A": {"Al": [1.83, 1.83, 1.84], "Sc": [2.06]}, "next_atom_beyond_those_A": 3.17, "Voronoi_volume_A3": 10.4, "Bader_charge_e": -2.44}, "over_the_lowest_form_eV": {"r²SCAN": 0.7}}], "main_hops": [{"hop": 1, "between_forms": ["B", "B"], "atoms_that_move_A": [["N", 1.68]], "N_at_the_top": {"neighbours_A": {"Al": [1.81, 1.81]}, "next_atom_beyond_those_A": 2.07, "Voronoi_volume_A3": 9.7, "Bader_charge_e": -2.6}, "top_over_its_two_ends_eV": {"r²SCAN": [0.22, 0.22]}, "top_over_the_lowest_form_eV": {"r²SCAN": 0.92}}, {"hop": 2, "between_forms": ["A", "B"], "atoms_that_move_A": [["N", 1.89]], "N_at_the_top": {"neighbours_A": {"Al": [1.79, 1.79]}, "next_atom_beyond_those_A": 2.12, "Voronoi_volume_A3": 10.3, "Bader_charge_e": -2.35}, "top_over_its_two_ends_eV": {"r²SCAN": [1.06, 0.36]}, "top_over_the_lowest_form_eV": {"r²SCAN": 1.06}}], "lowest_route_in_any_direction": {"hops_in_a_repeat": 3, "repeat_A": 4.09, "highest_hop": 2, "migration_barrier_eV": {"r²SCAN": 1.06, "PBEsol": 1.1, "RPBE": 0.9}}}], "at_the_boundary": [{"defect": "N as an interstitial", "searched": {"PET-MAD": {"starts": 134, "forms": 62, "paths": 473}, "r²SCAN": {"forms": 15, "paths": 12, "further_tops_looked_at": 12}}, "forms": [{"form": "A", "N": {"height_A": 0.94, "neighbours_A": {"Al": [1.92, 1.94, 1.96, 1.96], "Sc": [2.27]}, "next_atom_beyond_those_A": 3.37, "Voronoi_volume_A3": 10.3}, "over_the_lowest_form_eV": {"r²SCAN": 0.0}}, {"form": "B", "N": {"height_A": 0.34, "neighbours_A": {"Al": [1.9, 1.95, 1.95], "Sc": [2.13, 2.16]}, "next_atom_beyond_those_A": 3.36, "Voronoi_volume_A3": 10.6}, "over_the_lowest_form_eV": {"r²SCAN": 0.19}}, {"form": "C", "N": {"height_A": 2.83, "neighbours_A": {"Al": [2.02, 2.02, 2.05], "Sc": [2.17, 2.18, 2.47]}, "next_atom_beyond_those_A": 3.49, "Voronoi_volume_A3": 9.9}, "over_the_lowest_form_eV": {"r²SCAN": 0.36}}, {"form": "D", "N": {"height_A": 0.05, "neighbours_A": {"Al": [1.86, 2.01, 2.13], "Sc": [2.16, 2.16]}, "next_atom_beyond_those_A": 2.76, "Voronoi_volume_A3": 10.1}, "over_the_lowest_form_eV": {"r²SCAN": 0.51}}, {"form": "E", "N": {"height_A": 0.15, "neighbours_A": {"Al": [1.83, 1.92], "Sc": [2.23, 2.23, 2.26]}, "next_atom_beyond_those_A": 2.95, "Voronoi_volume_A3": 10.9}, "over_the_lowest_form_eV": {"r²SCAN": 0.58}}, {"form": "F", "N": {"height_A": 1.38, "neighbours_A": {"Al": [1.81, 1.84]}, "next_atom_beyond_those_A": 2.33, "Voronoi_volume_A3": 10.5}, "over_the_lowest_form_eV": {"r²SCAN": 0.77}}, {"form": "G", "N": {"height_A": 1.31, "neighbours_A": {"Al": [1.9, 1.99, 2.0, 2.06, 2.08], "Sc": [2.29]}, "next_atom_beyond_those_A": 3.4, "Voronoi_volume_A3": 8.6}, "over_the_lowest_form_eV": {"r²SCAN": 0.77}}, {"form": "H", "N": {"height_A": 1.77, "neighbours_A": {"Al": [1.85, 1.97], "Sc": [2.0, 2.13]}, "next_atom_beyond_those_A": 2.66, "Voronoi_volume_A3": 11.1}, "over_the_lowest_form_eV": {"r²SCAN": 1.02}}, {"form": "I", "N": {"height_A": 0.52, "neighbours_A": {"Al": [1.83, 1.92], "Sc": [2.07, 2.13]}, "next_atom_beyond_those_A": 2.92, "Voronoi_volume_A3": 11.3}, "over_the_lowest_form_eV": {"r²SCAN": 1.03}}, {"form": "J", "N": {"height_A": 0.49, "neighbours_A": {"Al": [1.92, 1.94, 1.97, 2.03], "Sc": [2.18]}, "next_atom_beyond_those_A": 3.21, "Voronoi_volume_A3": 10.5}, "over_the_lowest_form_eV": {"r²SCAN": 1.1}}], "main_hops": [{"hop": 1, "between_forms": ["F", "H"], "atoms_that_move_A": [["N", 1.34], ["Al", 0.81]], "N_at_the_top": {"height_A": 1.51, "neighbours_A": {"Al": [1.84, 1.85], "Sc": [2.02, 2.09]}, "next_atom_beyond_those_A": 3.19, "Voronoi_volume_A3": 11.5}, "top_over_its_two_ends_eV": {"r²SCAN": [0.31, 0.06]}, "top_over_the_lowest_form_eV": {"r²SCAN": 1.08}}, {"hop": 2, "between_forms": ["H", "C"], "atoms_that_move_A": [["N", 1.37]], "N_at_the_top": {"height_A": 2.01, "neighbours_A": {"Al": [1.86], "Sc": [1.99, 2.12, 2.29]}, "next_atom_beyond_those_A": 2.51, "Voronoi_volume_A3": 11.3}, "top_over_its_two_ends_eV": {"r²SCAN": [0.13, 0.79]}, "top_over_the_lowest_form_eV": {"r²SCAN": 1.15}}, {"hop": 3, "between_forms": ["B", "D"], "atoms_that_move_A": [["N", 3.28]], "N_at_the_top": {"height_A": 0.44, "neighbours_A": {"Al": [1.81, 1.85], "Sc": [2.01]}, "next_atom_beyond_those_A": 2.36, "Voronoi_volume_A3": 10.9}, "top_over_its_two_ends_eV": {"r²SCAN": [1.4, 1.08]}, "top_over_the_lowest_form_eV": {"r²SCAN": 1.59}}, {"hop": 4, "between_forms": ["B", "J"], "atoms_that_move_A": [["N", 2.0]], "N_at_the_top": {"height_A": 0.26, "neighbours_A": {"Al": [1.85, 1.85, 2.12], "Sc": [2.08]}, "next_atom_beyond_those_A": 2.85, "Voronoi_volume_A3": 11.5}, "top_over_its_two_ends_eV": {"r²SCAN": [1.6, 0.69]}, "top_over_the_lowest_form_eV": {"r²SCAN": 1.79}}, {"hop": 5, "between_forms": ["J", "E"], "atoms_that_move_A": [["N", 2.46]], "N_at_the_top": {"height_A": 0.2, "neighbours_A": {"Al": [1.91, 1.92, 1.93], "Sc": [2.08]}, "next_atom_beyond_those_A": 3.14, "Voronoi_volume_A3": 11.8}, "top_over_its_two_ends_eV": {"r²SCAN": [0.71, 1.23]}, "top_over_the_lowest_form_eV": {"r²SCAN": 1.81}}, {"hop": 6, "between_forms": ["G", "I"], "atoms_that_move_A": [["N", 2.21]], "N_at_the_top": {"height_A": 0.64, "neighbours_A": {"Al": [1.79, 1.79, 2.06], "Sc": [2.11]}, "next_atom_beyond_those_A": 2.78, "Voronoi_volume_A3": 10.6}, "top_over_its_two_ends_eV": {"r²SCAN": [1.05, 0.8]}, "top_over_the_lowest_form_eV": {"r²SCAN": 1.82}}], "lowest_route_along_[001]": {"hops_in_a_repeat": 4, "repeat_A": {"[001]": 4.09, "[1-30]": 0.0}, "highest_hop": 2, "migration_barrier_eV": {"r²SCAN": 1.15, "PBEsol": 0.98, "RPBE": 0.92}}, "lowest_route_along_[1-30]": {"hops_in_a_repeat": 10, "repeat_A": {"[001]": 8.17, "[1-30]": 12.92}, "highest_hop": 6, "migration_barrier_eV": {"r²SCAN": 1.82, "PBEsol": 1.78, "RPBE": 1.59}}}], "result": {"in the perfect crystal": {"migration_barrier_eV": {"r²SCAN": 1.06, "PBEsol": 1.1, "RPBE": 0.9}}, "along [001]": {"migration_barrier_eV": {"r²SCAN": 1.15, "PBEsol": 0.98, "RPBE": 0.92}}, "along [1-30]": {"migration_barrier_eV": {"r²SCAN": 1.82, "PBEsol": 1.78, "RPBE": 1.59}}, "segregation_energy_eV_negative_if_bound": {"r²SCAN": -1.17, "PBEsol": -1.01, "RPBE": -1.02}, "easiest_top_over_the_lowest_state_in_the_perfect_crystal_eV": {"r²SCAN": -0.02, "PBEsol": -0.03, "RPBE": -0.1}, "easiest_direction_less_the_perfect_crystal_eV": {"r²SCAN": 0.09, "PBEsol": -0.12, "RPBE": 0.02}, "agreement": "The methods disagree on the sign. In PBEsol the migration barrier is lower along the boundary. In r²SCAN the migration barrier is higher along the boundary. In RPBE the difference is within 0.05 eV of zero. They span 0.21 eV, or 175% of the largest.", "with_the_segregation_energy_counted": {"about": "That difference plus the segregation energy is the change in the activation energy of the flux that this defect carries, while it's dilute and in equilibrium with the perfect crystal. A strongly bound one soon fills its sites, and then gains less. Another defect may carry more.", "easiest_direction_less_the_perfect_crystal_eV": {"r²SCAN": -1.09, "PBEsol": -1.13, "RPBE": -1.0}, "agreement": "The methods agree on the sign. In r²SCAN, PBEsol and RPBE that flux has a lower activation energy along the boundary. They span 0.13 eV, or 12% of the largest."}, "log10_rates": {"about": "The common logarithm of (kT/h) exp(−E/kT), per second, with that migration barrier as E. The prefactor is assumed, and entropies and correlation are left out, so it may be off by a few powers of ten. It's for a defect that is already there.", "at_100_C": {"easiest direction": {"r²SCAN": -2.6, "PBEsol": -0.3, "RPBE": 0.5, "spread": 3.1}, "perfect crystal": {"r²SCAN": -1.4, "PBEsol": -2.0, "RPBE": 0.7, "spread": 2.7}}, "at_400_C": {"easiest direction": {"r²SCAN": 4.5, "PBEsol": 5.8, "RPBE": 6.3, "spread": 1.8}, "perfect crystal": {"r²SCAN": 5.2, "PBEsol": 4.9, "RPBE": 6.4, "spread": 1.5}}}}, "structures": {"of": "N as an interstitial, at the boundary, relaxed in r²SCAN", "cell_A": [[8.1732, 0.0, 0.0], [4.0866, 12.923, 0.0], [0.0, 0.0, 29.1493]], "boundary_at_z_A": 14.57, "symbols": "Al Al Al Al Al Sc Al Al Sc Al Sc Al Al Al Al Al Al Sc Al Al Sc Al Sc Al Al Al Sc Al Al Al Al Sc Al Al Sc Al Al Al Al Sc Al Al Al Sc Al Al Sc Al Al Al Sc Al Al Al Al Sc Al Al Sc Al Sc Al Al Al Al Al Al Sc Al Al Sc Al Al Al Al Sc Al Al Sc Al Al Al Sc Al Al Al Al Sc Al Al Sc Al Al Al Sc Al Al Al Al Sc Al Al Sc Al Al Al Al Sc Al Al Sc Al Al Al Al Sc Al Al Al Sc Al Al Sc Al Al Al Sc Al Al Al Al Sc Al Al Sc Al Sc Al Al Al Al Al Al Sc Al Al Sc Al Al Al Al Sc Al Al Sc Al Al Al Sc Al Al Al Al Sc Al Al Sc Al Al Al Sc Al Al Al Al Sc N", "lowest_form_A": [[3.06, 8.68, 0.65], [3.06, 2.18, 0.86], [1.02, 6.67, 1.2], [1.02, 0.28, 1.24], [3.06, 4.71, 1.86], [3.06, 11.27, 1.95], [3.06, 8.88, 27.26], [3.06, 2.26, 27.37], [1.02, 10.69, 28.38], [3.06, 12.73, 28.6], [1.02, 3.98, 28.72], [3.06, 6.12, 28.77], [7.15, 8.68, 0.65], [7.15, 2.18, 0.86], [5.11, 6.67, 1.2], [5.11, 0.28, 1.24], [7.15, 4.71, 1.86], [7.15, 11.27, 1.95], [7.15, 8.88, 27.26], [7.15, 2.26, 27.37], [5.11, 10.69, 28.38], [7.15, 12.73, 28.6], [5.11, 3.98, 28.72], [7.15, 6.12, 28.77], [1.02, 9.31, 2.43], [1.02, 2.92, 2.5], [3.06, 7.36, 3.22], [3.07, 0.92, 3.25], [1.02, 11.91, 3.85], [1.02, 5.43, 3.85], [3.06, 9.95, 4.49], [3.07, 3.52, 4.54], [1.02, 8.02, 5.14], [1.02, 1.57, 5.15], [3.06, 12.55, 5.78], [3.06, 6.09, 5.81], [1.02, 10.6, 6.43], [1.02, 4.16, 6.47], [3.06, 2.21, 7.1], [3.06, 8.66, 7.1], [1.02, 0.28, 7.72], [1.02, 6.73, 7.74], [3.06, 11.25, 8.37], [3.06, 4.79, 8.42], [1.02, 9.3, 9.04], [1.02, 2.86, 9.06], [3.06, 0.91, 9.65], [3.06, 7.37, 9.74], [1.02, 11.91, 10.29], [1.02, 5.48, 10.36], [3.06, 9.96, 10.91], [3.06, 3.45, 11.01], [1.02, 1.53, 11.64], [1.02, 8.07, 11.77], [3.06, 12.48, 12.32], [3.06, 6.04, 12.37], [1.02, 4.05, 12.69], [0.98, 10.68, 12.77], [3.06, 2.24, 13.79], [1.06, 0.21, 14.01], [3.06, 8.96, 14.16], [1.02, 6.8, 14.2], [1.03, 4.23, 15.23], [1.11, 10.75, 15.42], [3.06, 6.27, 15.8], [3.06, 12.72, 15.72], [0.99, 8.18, 16.47], [1.02, 1.63, 16.52], [3.06, 3.59, 17.01], [3.06, 9.93, 17.23], [1.02, 5.54, 17.8], [0.97, 12.0, 17.87], [3.06, 1.01, 18.44], [3.06, 7.46, 18.42], [1.01, 2.95, 19.07], [1.02, 9.39, 19.12], [3.06, 4.88, 19.73], [3.06, 11.35, 19.73], [1.02, 0.38, 20.39], [1.02, 6.83, 20.39], [3.06, 2.32, 21.02], [3.06, 8.76, 21.05], [1.02, 4.26, 21.68], [1.03, 10.71, 21.69], [3.06, 12.65, 22.32], [3.06, 6.19, 22.32], [1.02, 1.67, 22.95], [1.02, 8.13, 23.0], [3.07, 3.63, 23.62], [3.07, 10.07, 23.65], [1.02, 12.03, 24.25], [1.02, 5.56, 24.32], [3.07, 1.02, 24.88], [3.07, 7.45, 24.94], [1.02, 2.96, 25.49], [1.02, 9.48, 25.59], [3.06, 11.4, 26.23], [3.06, 4.86, 26.34], [1.02, 0.44, 26.9], [1.02, 6.9, 26.94], [5.11, 9.31, 2.43], [5.11, 2.92, 2.5], [7.15, 7.36, 3.22], [7.15, 0.92, 3.25], [5.11, 11.91, 3.85], [5.11, 5.43, 3.85], [7.15, 9.95, 4.49], [7.15, 3.52, 4.53], [5.11, 8.02, 5.14], [5.11, 1.57, 5.15], [7.15, 12.55, 5.78], [7.15, 6.09, 5.81], [5.11, 10.6, 6.43], [5.11, 4.16, 6.47], [7.15, 2.21, 7.1], [7.15, 8.66, 7.1], [5.11, 0.28, 7.72], [5.11, 6.73, 7.74], [7.15, 11.26, 8.36], [7.15, 4.8, 8.42], [5.11, 9.3, 9.04], [5.11, 2.86, 9.06], [7.15, 0.9, 9.67], [7.15, 7.37, 9.74], [5.11, 11.91, 10.29], [5.11, 5.48, 10.36], [7.15, 9.96, 10.89], [7.15, 3.45, 11.01], [5.11, 1.53, 11.64], [5.11, 8.07, 11.77], [7.15, 12.5, 12.27], [7.15, 6.04, 12.37], [5.11, 4.05, 12.69], [5.14, 10.68, 12.77], [7.15, 2.23, 13.78], [5.07, 0.21, 14.01], [7.15, 8.98, 14.18], [5.11, 6.8, 14.2], [5.1, 4.23, 15.23], [5.02, 10.75, 15.42], [7.15, 6.24, 15.78], [7.15, 12.59, 15.82], [5.14, 8.18, 16.47], [5.11, 1.63, 16.51], [7.15, 3.58, 17.0], [7.15, 10.04, 17.07], [5.12, 5.54, 17.8], [5.16, 12.0, 17.86], [7.15, 0.98, 18.42], [7.15, 7.49, 18.41], [5.12, 2.96, 19.07], [5.11, 9.39, 19.12], [7.15, 4.89, 19.73], [7.15, 11.35, 19.74], [5.11, 0.38, 20.39], [5.11, 6.83, 20.39], [7.15, 2.32, 21.01], [7.15, 8.76, 21.05], [5.11, 4.26, 21.68], [5.1, 10.71, 21.69], [7.15, 12.65, 22.32], [7.15, 6.19, 22.32], [5.11, 1.67, 22.95], [5.11, 8.13, 23.0], [7.15, 3.62, 23.62], [7.15, 10.07, 23.65], [5.11, 12.03, 24.25], [5.11, 5.56, 24.32], [7.15, 1.02, 24.88], [7.15, 7.46, 24.94], [5.11, 2.96, 25.49], [5.11, 9.48, 25.59], [7.15, 11.4, 26.23], [7.15, 4.86, 26.34], [5.11, 0.44, 26.9], [5.11, 6.9, 26.94], [3.06, 10.79, 15.52]], "top_of_the_easiest_route_A": [[3.06, 8.68, 0.65], [3.06, 2.18, 0.86], [1.02, 6.67, 1.2], [1.02, 0.28, 1.24], [3.06, 4.71, 1.86], [3.06, 11.27, 1.95], [3.06, 8.88, 27.26], [3.06, 2.26, 27.37], [1.02, 10.69, 28.38], [3.06, 12.73, 28.6], [1.02, 3.98, 28.72], [3.06, 6.12, 28.77], [7.15, 8.68, 0.65], [7.15, 2.18, 0.86], [5.11, 6.67, 1.2], [5.11, 0.28, 1.24], [7.15, 4.71, 1.86], [7.15, 11.27, 1.95], [7.15, 8.88, 27.26], [7.15, 2.26, 27.37], [5.11, 10.69, 28.38], [7.15, 12.73, 28.6], [5.11, 3.98, 28.72], [7.15, 6.12, 28.77], [1.02, 9.31, 2.43], [1.02, 2.92, 2.5], [3.07, 7.36, 3.21], [3.07, 0.92, 3.25], [1.02, 11.91, 3.85], [1.02, 5.43, 3.84], [3.06, 9.95, 4.48], [3.07, 3.51, 4.53], [1.02, 8.02, 5.13], [1.02, 1.56, 5.15], [3.06, 12.54, 5.79], [3.06, 6.08, 5.79], [1.02, 10.6, 6.44], [1.02, 4.14, 6.45], [3.06, 2.19, 7.1], [3.06, 8.66, 7.07], [1.01, 0.26, 7.74], [1.02, 6.71, 7.7], [3.05, 11.22, 8.41], [3.06, 4.76, 8.39], [1.02, 9.27, 9.05], [1.02, 2.84, 9.06], [3.06, 0.9, 9.67], [3.1, 7.33, 9.6], [1.03, 11.89, 10.32], [1.02, 5.48, 10.33], [3.03, 9.81, 11.04], [3.06, 3.47, 11.01], [1.01, 1.55, 11.66], [0.81, 8.05, 11.68], [3.04, 12.45, 12.36], [3.08, 6.19, 12.29], [1.05, 4.1, 12.69], [0.89, 10.75, 12.84], [3.04, 2.27, 13.81], [1.01, 0.23, 14.04], [3.14, 8.99, 14.25], [1.03, 6.89, 14.16], [0.99, 4.27, 15.24], [1.01, 10.76, 15.46], [3.04, 6.25, 15.79], [3.06, 12.65, 15.81], [1.02, 8.21, 16.45], [1.01, 1.67, 16.54], [3.05, 3.62, 17.01], [3.07, 10.04, 17.12], [1.02, 5.57, 17.81], [1.02, 12.02, 17.85], [3.06, 1.03, 18.45], [3.06, 7.51, 18.43], [1.02, 2.98, 19.08], [1.02, 9.42, 19.13], [3.06, 4.92, 19.74], [3.06, 11.37, 19.75], [1.02, 0.39, 20.38], [1.02, 6.85, 20.4], [3.06, 2.34, 21.03], [3.07, 8.78, 21.06], [1.02, 4.28, 21.69], [1.02, 10.73, 21.7], [3.06, 12.66, 22.32], [3.06, 6.21, 22.33], [1.02, 1.69, 22.96], [1.02, 8.14, 23.0], [3.06, 3.64, 23.63], [3.06, 10.08, 23.65], [1.02, 12.04, 24.26], [1.02, 5.57, 24.32], [3.07, 1.03, 24.88], [3.07, 7.46, 24.94], [1.02, 2.97, 25.49], [1.02, 9.49, 25.6], [3.06, 11.4, 26.23], [3.06, 4.86, 26.34], [1.02, 0.45, 26.9], [1.02, 6.9, 26.94], [5.11, 9.31, 2.43], [5.11, 2.92, 2.5], [7.15, 7.36, 3.21], [7.15, 0.92, 3.25], [5.11, 11.91, 3.85], [5.11, 5.42, 3.84], [7.15, 9.95, 4.48], [7.15, 3.51, 4.53], [5.11, 8.01, 5.13], [5.11, 1.56, 5.15], [7.15, 12.54, 5.79], [7.16, 6.08, 5.8], [5.11, 10.6, 6.43], [5.11, 4.14, 6.45], [7.15, 2.19, 7.11], [7.15, 8.66, 7.09], [5.11, 0.26, 7.74], [5.11, 6.72, 7.72], [7.15, 11.25, 8.36], [7.16, 4.77, 8.39], [5.09, 9.3, 9.03], [5.11, 2.84, 9.06], [7.14, 0.9, 9.69], [7.14, 7.35, 9.69], [5.07, 11.9, 10.32], [5.11, 5.45, 10.33], [7.14, 10.01, 10.89], [7.15, 3.45, 11.01], [5.1, 1.55, 11.66], [5.26, 8.03, 11.65], [7.12, 12.56, 12.31], [7.14, 6.01, 12.37], [5.08, 4.07, 12.7], [5.13, 10.71, 12.82], [7.15, 2.26, 13.8], [5.08, 0.23, 14.04], [7.1, 8.93, 14.17], [5.13, 6.75, 14.26], [5.13, 4.22, 15.25], [5.14, 10.8, 15.49], [7.18, 6.26, 15.82], [7.15, 12.68, 15.84], [5.14, 8.22, 16.48], [5.1, 1.67, 16.54], [7.15, 3.62, 17.04], [7.17, 10.02, 17.11], [5.1, 5.57, 17.8], [5.11, 12.03, 17.86], [7.15, 1.03, 18.44], [7.15, 7.5, 18.45], [5.11, 2.99, 19.08], [5.11, 9.42, 19.14], [7.14, 4.92, 19.74], [7.15, 11.37, 19.75], [5.11, 0.39, 20.38], [5.11, 6.85, 20.4], [7.15, 2.34, 21.02], [7.15, 8.78, 21.06], [5.11, 4.28, 21.7], [5.11, 10.73, 21.7], [7.15, 12.66, 22.32], [7.15, 6.21, 22.33], [5.11, 1.69, 22.96], [5.11, 8.14, 23.01], [7.15, 3.64, 23.63], [7.15, 10.08, 23.65], [5.11, 12.04, 24.26], [5.11, 5.57, 24.32], [7.15, 1.03, 24.88], [7.15, 7.46, 24.94], [5.11, 2.97, 25.49], [5.11, 9.49, 25.6], [7.15, 11.4, 26.23], [7.15, 4.86, 26.34], [5.11, 0.45, 26.9], [5.11, 6.9, 26.95], [2.45, 8.2, 12.56]]}, "run_times": ["search for forms and paths on the learned potential PET-MAD (177 atoms): 9,026 s on 16 vCPUs (AMD EPYC).", "r²SCAN relaxations of forms, paths and saddles in the DFT code, 41 runs (109 to 177 atoms): 110 to 3,540 s each on 8 vCPUs (AMD EPYC, Intel Xeon).", "search for forms and paths on the learned potential PET-MAD, 9 runs (109 to 177 atoms): 4 to 2,174 s each on 8 vCPUs (AMD EPYC, Intel Xeon).", "r²SCAN single point, with a search for lower electronic states, in the DFT code, 17 runs (176 to 177 atoms): 47 to 62 s each on one H100.", "PBEsol stresses of the perfect crystal, for its lattice, in the DFT code (4 atoms): 5 s on 16 vCPUs (AMD EPYC).", "PBEsol single point, with a search for lower electronic states, in the DFT code, 4 runs (177 atoms): 25 to 31 s each on one H100.", "RPBE stresses of the perfect crystal, for its lattice, in the DFT code (4 atoms): 5 s on 16 vCPUs (AMD EPYC).", "RPBE single point, with a search for lower electronic states, in the DFT code, 4 runs (177 atoms): 26 to 30 s each on one H100.", "r²SCAN single point, with a search for lower electronic states, in the DFT code, in which at least one calculation stopped for want of memory: 87 s on 16 vCPUs (AMD EPYC 9R45).", "PBEsol single point, with a search for lower electronic states, in the DFT code (176 atoms): 1,285 s on 16 vCPUs (Intel Xeon).", "RPBE single point, with a search for lower electronic states, in the DFT code (176 atoms): 1,387 s on 16 vCPUs (Intel Xeon).", "r²SCAN single point, with a search for lower electronic states, in the DFT code, 5 runs (108 to 109 atoms): 318 to 807 s each on 8 vCPUs (AMD EPYC, Intel Xeon).", "PBEsol single point, with a search for lower electronic states, in the DFT code, 3 runs (108 to 109 atoms): 115 to 207 s each on 8 vCPUs (AMD EPYC, Intel Xeon).", "RPBE single point, with a search for lower electronic states, in the DFT code, 3 runs (108 to 109 atoms): 118 to 182 s each on 8 vCPUs (AMD EPYC, Intel Xeon)."]}